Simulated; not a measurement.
{"formula": "Sc2Pd2Ga", "space_group": "C2/c", "property": "Bader charges", "method": {"name": "r²SCAN, with Bader's analysis of the density", "program": "our DFT code", "known_error": "In our tests on over 100 crystals, our DFT code's and VASP's mean charges of an element differed by 0.01 e in the median, and by about 0.3 e at most, in perchlorates, where our DFT code's match a calculation with all the electrons."}, "notes": ["A Bader charge is not an oxidation state: in a salt it's usually smaller, and in an alloy it also counts how the atoms share the space.", "Our own script averages the atoms' charges, and gives any maximum of the density on a bond between two like atoms of a non-metal or metalloid to those atoms.", "Electrons between the atoms, as in an electride, count as an atom's unless the density has a maximum there."], "structure": {"cell": {"a": 9.257, "b": 5.744, "c": 7.077, "beta": 108.71}, "sites": [["Sc", "8f", 0.1582, 0.1186, 0.1566], ["Pd", "8f", 0.1202, 0.3753, 0.4738], ["Ga", "4e", 0, 0.7204, 0.25]], "relaxed_in": "r²SCAN", "starting_structure": "a guess, made by putting other elements into a known structure and scaling its cell"}, "values": {"mean_charges_e": {"Sc": 1.58, "Pd": -1.25, "Ga": -0.66}, "mean_basin_volumes_Å3": {"Sc": 11.6, "Pd": 22.8, "Ga": 20.3}}, "ground_state": {"method": "r²SCAN", "program": "our DFT code", "energy_above_hull_meV_per_atom": 50, "magnetic_order": "none"}, "run_times": {"this_property": ["Our DFT code, r²SCAN single point with Bader charges (10 atoms, 480 k-points): 13 s on 16 vCPUs (AMD EPYC)."]}}